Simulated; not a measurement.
{"formula": "Ir2O2F3", "space_group": "C2/c", "property": "orbital make-up of the electronic states", "method": {"name": "r²SCAN, with Löwdin's projections of the states", "program": "our DFT code", "known_error": "In our tests on 61 crystals, our DFT code and VASP agreed within 0.05 eV on a centre and 1 point on a share nine times in ten, but another choice of orbitals often changes a share by 10 to 60% of itself, and typically moves a centre by 0.1 eV, or by 0.3 for an early metal's d and 0.7 for a metal's p."}, "notes": ["Our DFT code projects the states on free atoms' orbitals, made orthogonal by Löwdin's method, and our own script averages over energy, so counts and shares are approximate.", "A shell's centre is the mean energy of the middle 80% of its filled states, over all its element's atoms, and its marks are the means around their 10% and 90% points. Its count includes its share of the bonds, so a formally empty shell has one too.", "What a shell has below the lowest energy that is counted, as in the 2s bands of N, O and F, is left out, so its count can be short.", "Energies are from the Fermi level, and states are counted down to −12 eV. A shell may have gaps between its marks, so its centre is a mean and needn't be a level. Weight in a distant band can pull a mark far out, and the centre too.", "Densities of states are of both spins, and are converged to about 5%, except beside narrow peaks and in dips. Those at the Fermi level are averaged over about 0.1 eV, so beside a steep edge they take in its tail.", "The rest of the states lies in shells that aren't named, such as most elements' outer s, or in no orbital, as between the atoms. Most metals' empty p shells aren't projected on, so their neighbours' counts and shares take in part of that weight.", "These states are calculated without spin–orbit coupling, which would split Ir 5d.", "The remaining notes are on the crystal's structure and ground state.", "Without a U, r²SCAN can turn an insulating oxide or halide with moments into a metal.", "r²SCAN can give a metal moments that are too large, or that the real one lacks, and can choose the wrong order."], "caution": "The crystal's structure or ground state is in some doubt; see the notes after the results.", "structure": {"cell": {"a": 12.505, "b": 4.675, "c": 5.495, "beta": 99.14}, "sites": [["Ir", "8f", 0.1514, 0.2395, 0.2944], ["O", "8f", 0.2034, 0.089, 0.629], ["F", "4e", 0, 0.063, 0.25], ["F", "8f", 0.0964, 0.4161, 0.9585]], "relaxed_in": "r²SCAN", "starting_structure": "a guess, made by putting other elements into another crystal's structure, and relaxing or resizing it with learned potentials"}, "values": {"filled_shells": {"Ir 5d": {"electrons_per_atom": 6.8, "centre_eV": -3.33, "lower_mark_eV": -8.3, "upper_mark_eV": -0.8}, "O 2p": {"electrons_per_atom": 4.8, "centre_eV": -6.08, "lower_mark_eV": -8.7, "upper_mark_eV": -2.1}, "F 2p": {"electrons_per_atom": 5.6, "centre_eV": -6.11, "lower_mark_eV": -8.4, "upper_mark_eV": -3.7}}, "states_at_the_fermi_level_per_eV_per_atom": 0.34, "mean_states_per_eV_per_atom_in_ranges_from_the_fermi_level": {"−1.5 to 0 eV": 0.54, "−0.3 to 0 eV": 0.41, "0 to 0.3 eV": 0.35, "0 to 1.5 eV": 0.13}, "shares_at_the_fermi_level_percent": {"Ir 5d": 61, "O 2p": 29, "F 2p": 7, "the rest": 2}, "states_at_the_fermi_level_per_eV_per_atom_of_its_element": {"Ir 5d": 0.73, "O 2p": 0.35, "F 2p": 0.056}}, "ground_state": {"method": "r²SCAN", "program": "our DFT code", "energy_above_hull_meV_per_atom": 0, "magnetic_order": "antiferromagnetic", "kind_of_order_is_decided_in_this_method": false}, "notes_on_the_results": {"notes": ["Within 1.5 eV of the Fermi level the density of states, per eV and atom and averaged over about 0.1 eV, is highest (1.10) at −1.40 eV. It stays above half of that from −2.23 to −1.07 eV, which reaches beyond those 1.5 eV. Unaveraged, it is under 0.002, as in a gap or a very light band, from about +0.72 to +1.22 eV.", "The remaining notes are on the crystal's structure and ground state.", "The magnetic order is undecided, since the lowest states are too close to rank with confidence.", "Spin–orbit coupling takes the ground state's density of states at the Fermi level from 0.34 to 0.48 per eV per atom.", "Spin–orbit coupling takes the ground state's largest spin moment from 0.16 to 0.07 μB."]}, "run_times": {"this_property": ["Our DFT code, r²SCAN single point with density of states (28 atoms, 168 k-points, 1,008-point k-mesh for the density of states, spin-polarised): 2.4 min on 16 vCPUs (AMD EPYC)."]}}